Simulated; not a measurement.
{"series": "On CuCl(110), one Cu atom takes one CO after another", "what_changes": "their number", "about": "These values are gathered from the members' own records, and the series may have further members that aren't given here. A pair of members is compared in the methods that have both. The methods disagree on it if two put it in opposite orders, each by more than any stated margin, and it's otherwise too close to tell if one is within that margin. Signs are counted likewise. A percentage is null where the mean size is within the margin. Agreement between methods doesn't show that they're right.", "quantities": [{"quantity": "the energy to take up the last ligand, in eV"}, {"quantity": "the energy for the atom to leave with its ligands, in eV"}, {"quantity": "the energy of the whole removal from this site, in eV"}, {"quantity": "the energy of the whole removal from the bulk crystal, in eV", "methods_and_checks": ["A model of a step in thermal atomic layer etching. Materials and reagents are varied systematically, so this pair needn't be a known or workable etch. Each value is the energy of its equation's right side less the left, so a large positive one is a very unfavourable step. What isn't in square brackets is a gas. Each gas is the one written molecule, though some would condense or form dimers, as those of Al and Ga do strongly. Plane-wave PAW DFT, with no zero-point terms. Learned potentials proposed the structures, r²SCAN+rVV10 converged them, and any other method is a single point on those. RPBE has no dispersion term, so can put a state that dispersion binds, as it does a large adsorbed molecule, far too high. This sort of step hasn't been checked against measurements on surfaces. With two or more ligands on the atom, one search alone can miss a far lower form. "], "agreement": {"margin": 0.03, "all methods but RPBE": {"on_each_pair's_order": {"agree": 1, "disagree": 0}}, "all methods": {"on_each_pair's_order": {"agree": 1, "disagree": 0}}, "HSE06-D3(BJ) against r²SCAN+rVV10": {"on_each_pair's_order": {"agree": 1, "disagree": 0}, "mean_difference": 0.52, "mean_absolute_difference_as_percent_of_the_mean_size": 192.6}, "rev-vdW-DF2 against r²SCAN+rVV10": {"on_each_pair's_order": {"agree": 1, "disagree": 0}, "mean_difference": -0.155, "mean_absolute_difference_as_percent_of_the_mean_size": 57.4}, "ωB97M-V against r²SCAN+rVV10": {"on_each_pair's_order": {"agree": 1, "disagree": 0}, "mean_difference": 0.59, "mean_absolute_difference_as_percent_of_the_mean_size": 218.5}, "RPBE against r²SCAN+rVV10": {"on_each_pair's_order": {"agree": 1, "disagree": 0}, "mean_difference": -0.75, "mean_absolute_difference_as_percent_of_the_mean_size": 277.8}}}]}